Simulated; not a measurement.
{"subject": "Segregation of Pd to the Σ5 (310)[001] symmetric tilt boundary of Mo (bcc)", "series": ["Guests at the Σ5 (310)[001] symmetric tilt boundary of Mo (bcc), in which the guest changes", "Pd at the grain boundaries of Mo (bcc), in which the boundary changes", "Pd at the Σ5 (310)[001] symmetric tilt boundary of bcc metals, in which the host changes"], "method": "Plane-wave PAW r²SCAN, at a cutoff of 450 eV, with no spin–orbit coupling, zero-point energy or entropy. The periodic cell has 130 sites and one guest for every 0.78 nm² of the boundary, 9.3 Å from its images. Its size is fixed, and its second boundary, whose atoms are held, is 13.2 Å away. The learned potential PET-MAD proposed forms at the boundary from 19 starts. r²SCAN relaxed 6 of those forms, mostly the likeliest to be lowest. The perfect crystal, in a cell of 128 sites, was searched likewise. The starts had the guest both on sites and in holes, and an atom that it replaces goes to the perfect crystal. A guest beside a vacancy wasn't tried, and a large one may lie lower there. Relaxations ran to 0.015 eV/Å, looser than the program's default, on 5 k-points with a Gaussian smearing of 0.25 eV. Each energy is a single point on 26 k-points, at a smearing of 0.15 eV, with a search for lower electronic states, extrapolated to no smearing. In those the program solves a few k-points and interpolates to the rest, which isn't its default, and the search's trials take a coarser mesh. The other cells' meshes are about as dense. The other methods are such single points on r²SCAN's lowest structures, scaled to their own volume of Mo: PBEsol (360 eV, lengths × 0.9932) and RPBE (360 eV, lengths × 1.008). Neighbours are an element's atoms up to 1.25 times as far as its nearest. A segregation energy is a form's energy less that of the guest's lowest form in the perfect crystal, so a negative one means that the boundary binds it. Whether the guest would dissolve or precipitate isn't tested.", "known_errors": "In our tests on 14 cases in metals, twice the area moved the lowest segregation energy by 0.04 eV on average (6% of the mean size, and at most 0.20 eV), and the change in the work of separation by 0.05 eV on average (5% of the mean size, and at most 0.39 eV). Harder searches on other potentials found a form over 0.05 eV lower, in the bulk or at the boundary, in none of 40 random cases, and on the faces in 1 of 40.", "lab_check": "This sort missed its lab check, of segregation energies in metals. Differences between guests' enthalpies in one metal were off by 0.43 eV, or 139% of their measured size. The median of three of our higher-energy boundaries stood for a polycrystal. Ours is the lowest site's energy at 0 K, while a measurement is made hot, and averages over many sites.", "clean_boundary": {"method": "r²SCAN", "crystal": "bcc", "sigma": 5, "disorientation_deg": 36.87, "energy_J_m2": 1.835, "excess_volume_A": 0.24, "work_of_separation_J_m2": 4.91, "roomiest_hole_radius_A": 2.19, "roomiest_hole_radius_in_the_bulk_A": 1.76, "repeat_in_coincidence_cells": 1, "found_by": "A search of 1,734 trials on interatomic potentials, ranked by the learned PET-MAD, varied the grains' slide, the boundary's number of atoms and its repeat, at the crystal's composition. r²SCAN relaxed the lowest candidates, and this is the lowest of those that ended soundly, or the simplest that ties with it."}, "in_the_perfect_crystal": [{"form": "in place of Mo", "r²SCAN": {"site_without_the_guest": {"neighbours": "14 Mo at a mean 2.91 Å", "Voronoi_volume_A3": 15.6}, "guest_to_neighbours_A": {"Mo": [2.78, 2.78, 2.78, 2.78, 2.78, 2.78, 2.78, 2.78, 3.1, 3.1, 3.1, 3.1, 3.1, 3.11]}, "guest_Voronoi_volume_A3": 16.1, "largest_move_of_the_host_A": 0.05, "guest_Bader_charge_e": -0.88}}], "at_the_boundary": [{"form": "in place of Mo, on the plane (the roomiest site)", "such_places_per_nm2": 6.37, "r²SCAN": {"site_without_the_guest": {"neighbours": "12 Mo at a mean 2.95 Å", "Voronoi_volume_A3": 17.3}, "guest_to_neighbours_A": {"Mo": [2.61, 2.62, 2.8, 2.8, 2.92, 2.96, 2.97, 2.97, 3.1, 3.16, 3.26]}, "guest_Voronoi_volume_A3": 17.7, "largest_move_of_the_host_A": 0.07, "guest_Bader_charge_e": -0.8, "segregation_energy_eV": -0.82}}, {"form": "in place of Mo, 1.2 Å from the plane", "such_places_per_nm2": 12.74, "r²SCAN": {"site_without_the_guest": {"neighbours": "11 Mo at a mean 2.87 Å", "Voronoi_volume_A3": 16.4}, "guest_to_neighbours_A": {"Mo": [2.55, 2.68, 2.7, 2.7, 2.77, 2.82, 3.01, 3.03, 3.05, 3.06, 3.16]}, "guest_Voronoi_volume_A3": 16.8, "largest_move_of_the_host_A": 0.13, "guest_Bader_charge_e": -0.89, "segregation_energy_eV": -0.81}}, {"form": "in place of Mo, 2.1 Å from the plane", "such_places_per_nm2": 12.74, "r²SCAN": {"site_without_the_guest": {"neighbours": "13 Mo at a mean 2.90 Å", "Voronoi_volume_A3": 16.0}, "guest_to_neighbours_A": {"Mo": [2.67, 2.7, 2.71, 2.76, 2.77, 2.79, 2.91, 2.98, 3.03, 3.05, 3.06, 3.14, 3.2]}, "guest_Voronoi_volume_A3": 16.4, "largest_move_of_the_host_A": 0.12, "guest_Bader_charge_e": -0.91, "segregation_energy_eV": -0.61}}, {"form": "in place of Mo, 3.1 Å from the plane (the tightest site)", "such_places_per_nm2": 12.74, "r²SCAN": {"site_without_the_guest": {"neighbours": "13 Mo at a mean 2.88 Å", "Voronoi_volume_A3": 15.6}, "guest_to_neighbours_A": {"Mo": [2.72, 2.74, 2.75, 2.75, 2.76, 2.77, 2.79, 2.84, 3.04, 3.05, 3.08, 3.14, 3.17, 3.37]}, "guest_Voronoi_volume_A3": 16.0, "largest_move_of_the_host_A": 0.08, "guest_Bader_charge_e": -0.87, "segregation_energy_eV": -0.02}}, {"form": "interstitial, on the plane", "such_places_per_nm2": 6.37, "r²SCAN": {"nearest_site_of_the_clean_cell_A": 1.94, "guest_to_neighbours_A": {"Mo": [2.42, 2.43, 2.53, 2.53, 2.61, 2.61, 2.63, 2.63, 2.97]}, "guest_Voronoi_volume_A3": 13.6, "largest_move_of_the_host_A": 0.5, "guest_Bader_charge_e": -1.14, "segregation_energy_eV": 0.89}}, {"form": "near a site of Mo, whose atom it has pushed into a hole, 0.5 Å from the plane", "such_places_per_nm2": 6.37, "r²SCAN": {"site_without_the_guest": {"neighbours": "12 Mo at a mean 2.95 Å", "Voronoi_volume_A3": 17.3}, "guest_off_that_site_A": 0.98, "guest_to_neighbours_A": {"Mo": [2.47, 2.47, 2.62, 2.64, 2.71, 2.74, 2.79, 2.81, 2.86, 3.02]}, "guest_Voronoi_volume_A3": 15.1, "largest_move_of_the_host_but_for_the_pushed_atom_A": 0.72, "guest_Bader_charge_e": -0.99, "segregation_energy_eV": 0.89}}], "lowest_form": {"segregation_energy_eV": {"r²SCAN": -0.82, "PBEsol": -0.77, "RPBE": -0.77}, "agreement": "The methods agree on the sign. In r²SCAN, PBEsol and RPBE the boundary binds the guest. They span 0.05 eV, or 6% of the largest."}, "cohesion": {"method": "The cell is parted at the weakest cut that was found for the clean boundary (others may be as weak) by 13 Å of vacuum, with a dipole correction, and relaxed. The change in the work of separation is the guest's energy on the faces less that in its lowest form at the boundary (Rice and Wang's measure), so a positive one strengthens it and a negative one embrittles it. This is ideal brittle parting, with no plasticity, and it matters only as far as the guest gathers there. r²SCAN relaxed 3 of the potential's forms on the faces.", "lab_check": "This sort passed its lab check, of the sign of a guest's effect on cohesion in metals. Most of those measurements are loose, and the size of the change is unchecked.", "with_the_guest_in_its_lowest_form_on_or_just_under_either_face": {"form": "in place of Mo, in the outermost plane of a face", "r²SCAN": {"site_without_the_guest": {"neighbours": "7 Mo at a mean 2.79 Å"}, "guest_to_neighbours_A": {"Mo": [2.68, 2.68, 2.76, 2.76, 2.98, 3.09, 3.09, 3.09]}, "largest_move_of_the_host_A": 0.13, "guest_Bader_charge_e": -0.75, "change_in_work_function_eV": 0.08, "segregation_energy_eV": -1.95}, "change_in_work_of_separation_eV_per_guest": {"r²SCAN": -1.12, "PBEsol": -1.08, "RPBE": -1.15}, "at_this_coverage": {"r²SCAN": {"J_m2": -0.23, "percent_of_the_clean_work": -4.7}}, "agreement": "The methods agree on the sign. In r²SCAN, PBEsol and RPBE it lowers the work of separation of the boundary. They span 0.07 eV, or 6% of the largest."}, "with_the_guest_left_where_that_cut_finds_it": "the same form"}, "structure": {"about": "The lowest form at the boundary, relaxed in r²SCAN, in Å, from the guest outwards. The boundary is normal to z.", "cell": [[7.877, 4.982, 0.0], [-7.877, 4.982, 0.0], [0.0, 0.0, 26.391]], "atoms": "Pd 0.00 0.00 0.00; Mo 1.25 0.69 -2.19; Mo -1.30 0.70 2.16; Mo -1.14 -2.28 1.15; Mo 1.09 -2.29 -1.18; Mo 1.88 0.69 2.12; Mo 0.38 2.68 1.19; Mo -1.93 0.68 -2.14; Mo -0.44 2.68 -1.22; Mo 3.09 -0.27 -0.04; Mo -3.14 -0.27 0.01; Mo 1.98 -2.31 1.17; Mo -2.04 -2.31 -1.19; Mo 0.31 -1.27 3.09; Mo -0.37 -1.28 -3.12; Mo 2.69 2.67 -1.21; Mo -2.75 2.68 1.19; Mo 2.78 -1.28 -3.12; Mo -2.84 -1.27 3.09; Mo 0.29 1.70 4.11; Mo -0.35 1.69 -4.14; Mo 3.54 2.70 1.18; Mo -3.59 2.70 -1.21; Mo 0.28 -4.28 2.08; Mo -0.34 -4.29 -2.11; Mo 3.46 -1.26 3.09; Mo -3.52 -1.27 -3.12; Mo 4.39 0.69 -2.12; Mo -4.45 0.70 2.09; Mo 1.21 3.71 -3.13; Mo -1.27 3.72 3.10; Mo 1.87 3.71 3.09; Mo -1.93 3.70 -3.12; Mo -1.28 -0.28 5.10; Mo 1.22 -0.29 -5.13; Mo 2.81 1.70 -4.15; Mo -2.86 1.71 4.11; Mo -1.28 -3.27 4.09; Mo 1.22 -3.28 -4.12; Mo 1.87 -0.28 5.09; Mo 5.02 0.70 2.08; Mo -1.93 -0.29 -5.12; Mo -5.07 0.69 -2.11; Mo 1.87 -3.28 4.10; Mo -1.93 -3.29 -4.13; Mo 3.45 1.71 4.10; Mo -3.51 1.70 -4.13; Mo 6.27 -0.27 -0.01; Mo -6.32 -0.27 -0.02; Mo 0.30 -2.27 6.07; Mo -0.36 -2.28 -6.10; Mo 4.37 -0.29 -5.11; Mo -4.43 -0.28 5.08; Mo -1.28 2.71 6.08; Mo 1.22 2.71 -6.11; Mo 1.87 2.71 6.08; Mo 0.30 4.70 5.08; Mo -0.36 4.70 -5.11; Mo -1.93 2.71 -6.11; Mo -2.85 -2.27 6.08; Mo 2.79 -2.28 -6.11; Mo 0.30 0.71 7.09; Mo 5.03 -0.27 5.08; Mo -0.36 0.71 -7.12; Mo -5.08 -0.28 -5.11; Mo 3.45 -2.27 6.08; Mo -3.51 -2.28 -6.11; Mo -2.85 0.71 7.09; Mo 2.79 0.71 -7.12; Mo 3.45 0.71 7.09; Mo -3.51 0.71 -7.12; Mo -1.28 -1.28 8.08; Mo 1.22 -1.29 -8.11; Mo 1.88 -1.28 8.08; Mo -1.93 -1.28 -8.11; Mo 0.30 3.70 8.08; Mo -0.36 3.70 -8.11; Mo 5.94 0.71 -7.12; Mo -4.43 -1.28 8.08; Mo 4.37 -1.28 -8.11; Mo -1.28 1.72 9.06; Mo -6.00 0.71 7.09; Mo 1.22 1.71 -9.09; Mo 1.88 1.72 9.06; Mo -1.93 1.71 -9.09; Mo 5.03 -1.28 8.08; Mo 0.30 -3.26 9.06; Mo -5.08 -1.28 -8.11; Mo -0.36 -3.27 -9.09; Mo 6.60 0.71 7.08; Mo -6.66 0.71 -7.11; Mo 0.31 -0.29 10.07; Mo -0.37 -0.29 -10.10; Mo -4.43 1.72 9.06; Mo 4.37 1.71 -9.09; Mo -2.84 -0.29 10.07; Mo 2.79 -0.29 -10.10; Mo 5.03 1.72 9.06; Mo -5.08 1.71 -9.09; Mo 3.46 -0.29 10.07; Mo -3.52 -0.30 -10.10; Mo -1.29 -2.26 11.07; Mo 1.23 -2.27 -11.10; Mo 0.29 2.72 11.07; Mo -0.35 2.72 -11.10; Mo 1.86 -2.26 11.07; Mo -1.92 -2.26 -11.10; Mo 5.94 -0.29 -10.10; Mo -5.99 -0.29 10.07; Mo -2.86 2.72 11.07; Mo 2.80 2.72 -11.10; Mo 3.44 2.72 11.07; Mo -3.50 2.72 -11.10; Mo 6.61 -0.29 10.07; Mo -1.18 0.72 11.99; Mo 1.12 0.72 -12.02; Mo -6.67 -0.29 -10.10; Mo 1.97 0.72 11.99; Mo -2.03 0.72 -12.02; Mo 0.39 -4.26 11.99; Mo -0.45 -4.26 -12.02; Mo -4.33 0.72 11.99; Mo 4.27 0.72 -12.02; Mo 5.12 0.72 11.99; Mo -5.18 0.72 -12.02; Mo -0.03 -1.32 13.18; Mo 3.12 -1.32 13.18; Mo -3.18 -1.32 13.18; Mo 1.55 3.66 13.18; Mo -1.60 3.66 13.18"}, "run_times": ["relaxations with the learned potential PET-MAD, which propose the guest's sites, 3 runs (128 to 130 atoms): 59 to 129 s each on 16 vCPUs (AMD EPYC, Intel Xeon).", "r²SCAN relaxation, 15 runs (128 to 131 atoms): 177 to 933 s each on 8 vCPUs (AMD EPYC, Intel Xeon).", "r²SCAN single point, with a search for lower electronic states, in the DFT code, 9 runs (128 to 131 atoms): 340 to 3,211 s each on 16 vCPUs (AMD EPYC, Intel Xeon).", "PBEsol stresses of the perfect crystal, for its lattice, in the DFT code (1 atoms): 5 s on 16 vCPUs (AMD EPYC).", "PBEsol single point, with a search for lower electronic states, in the DFT code (128 atoms): 266 s on 16 vCPUs (Intel Xeon).", "PBEsol single point, with a search for lower electronic states, in the DFT code, 3 runs (128 to 130 atoms): 20 to 29 s each on one H200.", "RPBE stresses of the perfect crystal, for its lattice, in the DFT code (1 atoms): 4 s on 16 vCPUs (AMD EPYC).", "RPBE single point, with a search for lower electronic states, in the DFT code (128 atoms): 172 s on 16 vCPUs (AMD EPYC).", "RPBE single point, with a search for lower electronic states, in the DFT code, 3 runs (128 to 130 atoms): 15 to 31 s each on one H200.", "PBEsol single point, with a search for lower electronic states, in the DFT code, 2 runs (130 atoms): 22 to 32 s each on one H100.", "RPBE single point, with a search for lower electronic states, in the DFT code, 2 runs (130 atoms): 26 to 37 s each on one H100.", "r²SCAN relaxation, 4 runs (130 to 131 atoms): 18 to 29 s each on one H100.", "r²SCAN single point, with a search for lower electronic states, in the DFT code (130 atoms): 69 s on one H200.", "r²SCAN single point, with a search for lower electronic states, in the DFT code, 2 runs (130 to 131 atoms): 72 to 81 s each on one H100."]}